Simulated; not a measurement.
{"material": "Pm-3m Ti₃AlN(111) on R-3m Sr₃V₂O₈(0001)", "family": "metals on semiconductors and insulators", "design": {"substrate": "Sr3V2O8", "film": "Ti3AlN", "fit": 1}, "method": "One abrupt interface between two stoichiometric slabs in vacuum, at 0 K, with the film strained to the substrate. Indices are on the axes of each space group's standard setting. Each crystal was relaxed beforehand in r²SCAN+rVV10 in VASP. The learned potential PET-MAD ranked its faces and endings, and with D3 chose the arrangement, and but for magnetic metals and some other magnets set the film's thinning and inner displacements and each slab's far face, which DFT holds as they are. r²SCAN+rVV10 in our DFT code (PAW, 480 eV, dipole correction) relaxed up to 6 Å on each side of the interface, and the same atoms of each slab alone, for up to three pairs of endings. The values are those of the pair with the highest work of separation less the cost of its two cuts, which is the potential's less what the bare slabs gain in DFT. Band edges are those of the unstrained bulk crystals in HSE06, plus any spin–orbit shift from r²SCAN in VASP, lined up by the atoms' potentials in each slab's middle, and followed to the interface along any field there.", "check_against_measurements": {"summary": "The barriers were compared with published measurements on 249 pairs, whatever face was measured and with a pair's two barriers related by its measured gap, and were 0.45 eV off for electrons and 0.53 for holes (root mean square), with the largest misses on wide gaps. Their differences between two substrates under one metal beat predicting none, though for electrons only narrowly without the gaps of over 5 eV, but those between two metals on one substrate didn't: they were 0.44 eV off against 0.38, though 70% of those measured at 0.2 eV or more had the right sign. The works were compared with those of 62 pairs, mostly from liquid drops on ceramics or glass and then raised by 28% (the median by which the solid metals' calculated surface energies exceed their liquids' measured surface tensions), and were 0.76 J/m² too high on average, most of all on nitrides, SiC and diamond, and their differences were worse than predicting none (1.04 against 0.54 J/m²). The dipole is unchecked. Where two metals' barriers were calculated to differ by 0.65 eV or more, the measured difference was typically a third of that, so a ranking of metals is the calculation's, and may not hold in real contacts. The 25 electron barriers that were calculated at 0.6 eV or less, with 1.5 eV or more for holes, were 0.5 eV too low on average. About a fifth of the library was added after this comparison: most of its magnets, ordered alloys and semimetals, every crystal of over 24 atoms, and those with Pr, Nd or a noble gas. Eleven electron barriers with those metals, seven of them Cr's, were then 0.77 eV off, or 0.43 without Cr on BN, which was 2.2 eV too low. Three more were stopped unfinished.", "properties": {"electron barrier": {"bar": "missed, with an error in a change of substrate of 0.63 eV, against a bar of 0.40 and 1.31 for predicting no change", "least_change_taken_as_resolved": "0.65 eV"}, "hole barrier": {"bar": "missed, with an error in a change of substrate of 0.80 eV, against a bar of 0.40 and 1.71 for predicting no change", "least_change_taken_as_resolved": "0.8 eV"}}, "failed": {"a barrier's change between two metals on one substrate": "an error of 0.44 eV, against a bar of 0.40 and 0.38 for predicting no change", "work of separation": "an error in a change of 1.04 J/m², against a bar of 0.45 and 0.54 for predicting no change"}}, "known_limit": "Against measurements of liquid metals on crystals with a gap, this method's works of separation did worse than predicting no change. They are those of ideal, clean faces, and can be many times the measured ones, above all on diamond, SiC and nitrides. Our DFT code often warns that a k-mesh, which is shifted off Γ, lacks the crystal's symmetry. For 107 bulk crystals with that warning, the HSE06 gaps were within 0.1 eV of VASP's. Its effect on the slabs is untested.", "warnings": ["Nothing tests how far the two crystals would react in time, or whether this interface could be grown. Other faces, endings or oxygen contents can give very different values."], "caution": "Some of these results are doubtful; see the notes after them.", "substrate": {"formula": "Sr3V2O8", "space_group": "R-3m", "lattice_lengths_A": [5.579, 5.579, 20.135], "face": "(0001)", "cells_in_the_ending": 1, "outer_planes_before_relaxing": "Sr, O₃ at 0.6 Å, V at 1.2 Å, SrO at 2.5 Å", "on_the_relaxed_bare_face": "each element's outermost atom lies at a depth of 0.0 Å for Sr, 0.2 Å for O and 1.0 Å for V", "hse06_gap_eV": 5.23, "r2scan_rvv10_gap_without_spin_orbit_coupling_eV": 4.06, "spin_orbit_coupling_included": true, "bare_ionisation_energy_eV": 5.38, "bare_electron_affinity_eV": 0.14}, "film": {"formula": "Ti3AlN", "space_group": "Pm-3m", "lattice_lengths_A": [4.11, 4.11, 4.11], "face": "(111)", "cells_in_the_ending": 1, "outer_planes_before_relaxing": "Ti₃Al, N at 1.2 Å, Ti₃Al at 2.4 Å", "on_the_relaxed_bare_face": "each element's outermost atom lies at a depth of 0.0 Å for Al, 0.2 Å for Ti and 1.4 Å for N", "note": "The lattice lengths are the unstrained crystal's, and the bare levels the strained film's.", "bare_work_function_eV": 4.52}, "fit": "1 cell of Ti₃AlN(111) on 1 of Sr₃V₂O₈(0001), with [1-10] along [1-210], in 27.0 Å² and 64 atoms; the film is strained by −4.0% and −4.0% in the plane and +4.0% along its normal", "values": {"electron_barrier_eV": 0.52, "hole_barrier_eV": 4.71, "work_of_separation_J_per_m2": 1.61, "shortest_distance_across_A": 1.92, "interface_dipole_eV": 3.85}, "standard_errors": {"electron_barrier_eV": 0.2, "hole_barrier_eV": 0.2, "interface_dipole_eV": 0.2}, "definitions": {"electron_barrier_eV": "The substrate's conduction edge less the Fermi level.", "hole_barrier_eV": "The Fermi level less the substrate's valence edge.", "work_of_separation_J_per_m2": "The energy to part the interface into two relaxed slabs, with the film still strained.", "shortest_distance_across_A": "The shortest distance between an atom of the substrate and one of the film.", "interface_dipole_eV": "How far joining raises the film's levels against the substrate's, from where a common vacuum level puts them.", "standard_errors": "Rough allowances for tied endings, a field in a slab, charge in r²SCAN's bands or a semimetal's gap on the k-mesh. They aren't statistical, and leave out the method's own error."}, "search": ["the learned potential PET-MAD, with D3's dispersion, relaxed 32 placings of 2 pairs of endings, and has a work of separation of 1.72 J/m² for this one", "Sr₃V₂O₈ ends, before relaxing and in one cell of its face, in Sr, O₃ at 0.6 Å, V at 1.2 Å, SrO at 2.5 Å", "Ti₃AlN ends, before relaxing and in one cell of its face, in Ti₃Al, N at 1.2 Å, Ti₃Al at 2.4 Å"], "other_endings": ["in the same DFT with Ti₃AlN ending in N, Ti₃Al at 1.2 Å, N at 2.4 Å, which ranks 0.52 J/m² behind: electron barrier 1.06 eV, hole barrier 4.18 eV, dipole +3.90 eV and work of separation 1.10 J/m², with a bare work function of 5.11 eV for Ti₃AlN and Ti–O nearest across (its joined cell's furthest atom, of Ti, moved 1.00 Å)"], "bonding": "shortest distance across 1.92 Å (Ti–O, the film's atom first); contacts within 1.17 times their covalent radii and 0.7 Å of both atoms' shortest: Ti–O 11.1 per nm² at 1.92–2.12 Å, Al–Sr 3.7 per nm² at 2.90 Å", "structure": {"cell_A": [[5.579, 0.0, 0.0], [-2.789, 4.831, 0.0], [0.0, 0.0, 44.8]], "symbols": "Sr O O O V O Sr O V O O O Sr Sr O O O V O Sr O V O O O Sr Sr O O O V O Sr O V O O O Sr N Ti Ti Ti Al N Ti Ti Ti Al N Ti Ti Ti Al N Ti Ti Ti Al N Ti Ti Ti Al", "substrate_atoms": 39, "positions_from_the_learned_potential_A": [[5.48, 0.01, 6.76], [4.23, 2.18, 7.19], [1.51, 2.73, 7.39], [2.42, 0.12, 7.01], [2.74, 1.61, 7.78], [-2.6, 4.67, 9.04], [-0.16, 3.41, 9.18], [2.88, 1.29, 9.45], [5.57, 0.0, 10.72], [1.4, 3.99, 11.25], [-1.42, 4.08, 11.39], [-0.07, 1.63, 11.22], [2.79, 1.61, 11.86], [0.0, 3.22, 13.28], [1.4, 0.81, 13.88], [4.18, 0.81, 13.88], [2.79, 3.22, 13.88], [2.79, 4.83, 14.46], [-0.0, 3.22, 15.69], [2.79, 1.61, 15.93], [2.79, 4.83, 16.16], [-0.0, 3.22, 17.39], [4.18, 2.42, 17.98], [1.4, 2.42, 17.98], [2.79, 0.0, 17.98], [2.79, 4.83, 18.57], [2.79, 1.61, 19.99], [1.47, 4.0, 20.9], [-1.27, 4.09, 20.43], [0.06, 1.59, 20.52], [-0.01, 3.18, 21.11], [2.3, 1.72, 22.85], [-2.36, 4.79, 22.69], [-0.6, 3.03, 22.71], [3.14, 1.54, 24.41], [1.87, 0.46, 25.11], [4.65, 0.71, 24.79], [3.21, 3.19, 25.04], [0.56, 3.13, 24.67], [0.49, 3.06, 38.04], [1.89, 3.87, 37.06], [-0.91, 3.87, 37.06], [0.49, 1.45, 37.06], [3.29, 1.45, 36.84], [-2.29, 4.67, 35.77], [1.89, 0.65, 34.51], [4.68, 0.65, 34.51], [3.29, 3.07, 34.51], [0.5, 3.06, 34.49], [3.28, 1.45, 33.28], [-0.91, 2.26, 32.04], [1.88, 2.26, 32.07], [0.48, 4.68, 32.06], [-2.3, 4.67, 32.06], [0.5, 3.07, 30.83], [1.91, 3.88, 29.61], [-0.93, 3.88, 29.62], [0.5, 1.43, 29.61], [3.29, 1.45, 29.54], [-2.3, 4.68, 28.28], [1.95, 0.66, 27.0], [4.74, 0.66, 26.92], [3.29, 3.06, 26.98], [0.51, 3.06, 27.53]], "relaxed_positions_A": [[5.48, 0.01, 6.76], [4.23, 2.18, 7.19], [1.51, 2.73, 7.39], [2.42, 0.12, 7.01], [2.74, 1.61, 7.78], [-2.6, 4.67, 9.04], [-0.16, 3.41, 9.18], [2.88, 1.29, 9.45], [5.57, 0.0, 10.72], [1.4, 3.99, 11.25], [-1.42, 4.08, 11.39], [-0.07, 1.63, 11.22], [2.79, 1.61, 11.86], [0.0, 3.22, 13.28], [1.4, 0.81, 13.88], [4.18, 0.81, 13.88], [2.79, 3.22, 13.88], [2.79, 4.83, 14.46], [0.0, 3.22, 15.69], [2.79, 1.61, 15.93], [2.79, 4.83, 16.16], [0.0, 3.22, 17.39], [4.18, 2.42, 17.98], [1.4, 2.42, 17.98], [2.79, 0.0, 17.98], [2.79, 4.83, 18.57], [2.79, 1.61, 19.99], [1.43, 4.12, 20.86], [-1.3, 4.07, 20.37], [0.13, 1.62, 20.43], [-0.01, 3.19, 21.06], [2.2, 1.8, 22.86], [-2.34, 4.81, 22.71], [-0.63, 2.99, 22.63], [3.13, 1.57, 24.41], [1.98, 0.31, 25.0], [4.68, 0.8, 24.76], [3.18, 3.27, 24.93], [0.57, 3.14, 24.56], [0.52, 3.04, 38.03], [1.92, 3.85, 37.05], [-0.88, 3.85, 37.05], [0.52, 1.43, 37.05], [3.31, 1.43, 36.83], [-2.27, 4.65, 35.76], [1.91, 0.62, 34.5], [4.71, 0.62, 34.5], [3.31, 3.05, 34.5], [0.52, 3.04, 34.48], [3.31, 1.43, 33.27], [-0.88, 2.24, 32.03], [1.9, 2.24, 32.03], [0.51, 4.66, 32.02], [-2.28, 4.65, 32.04], [0.51, 3.05, 30.77], [1.93, 3.87, 29.56], [-0.92, 3.85, 29.56], [0.51, 1.39, 29.58], [3.3, 1.43, 29.45], [-2.27, 4.65, 28.21], [1.94, 0.67, 26.89], [4.75, 0.68, 26.87], [3.23, 3.06, 26.86], [0.51, 3.04, 27.45]], "largest_force_eV_per_A": 0.045}, "notes_on_the_results": {"warnings": ["The Fermi level has reached r²SCAN's own conduction band, whose carriers hold it back, so the barriers are less sure. The edges are read just behind the relaxed atoms."]}, "run_times": ["structure search with the learned potential PET-MAD and D3 (64 atoms): 190 s on 16 vCPUs (AMD EPYC).", "r²SCAN+rVV10 potentials and edges of a bulk crystal in our DFT code (13 atoms): 11 s on 16 vCPUs (AMD EPYC).", "HSE06 band edges of a bulk crystal in our DFT code (13 atoms): 22 s on 16 vCPUs (AMD EPYC).", "r²SCAN+rVV10 relaxation of a slab in our DFT code, 5 runs (25 to 64 atoms): 43 to 499 s each on 16 vCPUs (Intel Xeon).", "r²SCAN+rVV10 single point of a slab in our DFT code, 5 runs (25 to 64 atoms): 35 to 161 s each on 16 vCPUs (AMD EPYC, Intel Xeon)."]}